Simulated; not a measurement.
{"material": "Cmc2₁ Rb₂Se₃(110) on R-3m YOF(0001)", "family": "junctions of semiconductors and insulators", "design": {"substrate": "YOF", "film": "Rb2Se3", "fit": 1}, "method": "One abrupt interface between two stoichiometric slabs in vacuum, at 0 K, with the film strained to the substrate. Indices are on the axes of each space group's standard setting. Each crystal was relaxed beforehand in r²SCAN+rVV10 in VASP. The learned potential PET-MAD ranked its faces and endings, and with D3 chose the arrangement, and but for magnetic metals and some other magnets set the film's thinning and inner displacements and each slab's far face, which DFT holds as they are. r²SCAN+rVV10 in our DFT code (PAW, 480 eV, dipole correction) relaxed up to 6 Å on each side of the interface, and the same atoms of each slab alone, for up to three pairs of endings. The values are those of the pair with the highest work of separation less the cost of its two cuts, which is the potential's less what the bare slabs gain in DFT. Band edges are those of the unstrained bulk crystals in HSE06, plus any spin–orbit shift from r²SCAN in VASP, lined up by the atoms' potentials in each slab's middle, and followed to the interface along any field there.", "check_against_measurements": {"summary": "The valence offsets were compared with published measurements on 103 pairs, whatever face was measured, and the conduction offsets on 40, many of them derived from measured gaps. They were 0.91 and 0.93 eV off (root mean square). Half of the valence offsets were within 0.38 eV, but 19 missed by over 1 eV, and the worst by 3.9 eV. Sorted afterwards, those with a face that is said to be made neutral by a partly filled plane, or with a warning of a field, did no better than predicting no change, and those with a gap of over 6 eV were about 1.2 eV off. The work and the dipole are unchecked. About a fifth of the library was added after this comparison: most of its magnets, ordered alloys and semimetals, every crystal of over 24 atoms, and those with Pr, Nd or a noble gas.", "properties": {"valence offset": {"bar": "missed, with a mean error in a change of 0.92 eV, against a bar of 0.35 and 1.76 for predicting no change", "least_change_taken_as_resolved": "0.95 eV"}, "conduction offset": {"bar": "missed, with a mean error in a change of 0.70 eV, against a bar of 0.35 and 1.42 for predicting no change", "least_change_taken_as_resolved": "0.95 eV"}}}, "known_limit": "Our DFT code often warns that a k-mesh, which is shifted off Γ, lacks the crystal's symmetry. For 107 bulk crystals with that warning, the HSE06 gaps were within 0.1 eV of VASP's. Its effect on the slabs is untested.", "warnings": ["Nothing tests how far the two crystals would react in time, or whether this interface could be grown. Other faces, endings or oxygen contents can give very different values."], "substrate": {"formula": "YOF", "space_group": "R-3m", "lattice_lengths_A": [3.786, 3.786, 18.832], "face": "(0001)", "cells_in_the_ending": 1, "outer_planes_before_relaxing": "F, Y at 1.0 Å, O at 1.6 Å", "on_the_relaxed_bare_face": "each element's outermost atom lies at a depth of 0.0 Å for F, 1.1 Å for Y and 1.6 Å for O", "hse06_gap_eV": 6.66, "r2scan_rvv10_gap_without_spin_orbit_coupling_eV": 5.47, "spin_orbit_coupling_included": true, "bare_ionisation_energy_eV": 7.54, "bare_electron_affinity_eV": 0.88}, "film": {"formula": "Rb2Se3", "space_group": "Cmc2_1", "lattice_lengths_A": [7.808, 10.818, 7.88], "face": "(110)", "cells_in_the_ending": 1, "outer_planes_before_relaxing": "RbSe, Se at 1.3 Å, RbSe at 2.1 Å", "on_the_relaxed_bare_face": "each element's outermost atom lies at a depth of 0.0 Å for Se and 0.1 Å for Rb", "note": "The lattice lengths are the unstrained crystal's, and the bare levels the strained film's.", "hse06_gap_eV": 1.54, "r2scan_rvv10_gap_without_spin_orbit_coupling_eV": 0.94, "spin_orbit_coupling_included": true, "bare_ionisation_energy_eV": 4.31, "bare_electron_affinity_eV": 2.77}, "fit": "1 cell of Rb₂Se₃(110) on 4 of YOF(0001), with [1-10] along [10-10], in 49.7 Å² and 112 atoms; the film is strained by −1.7% and −3.9% in the plane and +1.9% along its normal", "values": {"valence_offset_eV": 2.91, "conduction_offset_eV": -2.2, "work_of_separation_J_per_m2": 0.29, "shortest_distance_across_A": 2.76, "interface_dipole_eV": -0.31, "alignment": "straddling (type I), with the lower conduction edge in Rb₂Se₃ and the higher valence edge in Rb₂Se₃"}, "standard_errors": {}, "definitions": {"valence_offset_eV": "The film's valence edge less the substrate's.", "conduction_offset_eV": "The film's conduction edge less the substrate's.", "work_of_separation_J_per_m2": "The energy to part the interface into two relaxed slabs, with the film still strained.", "shortest_distance_across_A": "The shortest distance between an atom of the substrate and one of the film.", "interface_dipole_eV": "How far joining raises the film's levels against the substrate's, from where a common vacuum level puts them."}, "search": ["the learned potential PET-MAD, with D3's dispersion, relaxed 32 placings, and has a work of separation of 0.38 J/m² for this one", "YOF ends, before relaxing and in one cell of its face, in F, Y at 1.0 Å, O at 1.6 Å", "Rb₂Se₃ ends, before relaxing and in one cell of its face, in RbSe, Se at 1.3 Å, RbSe at 2.1 Å"], "other_endings": [], "bonding": "shortest distance across 2.76 Å (Se–F, the film's atom first); contacts within 1.17 times their covalent radii and 0.7 Å of both atoms' shortest: Rb–F 4.0 per nm² at 2.88–2.98 Å, Se–Y 2.0 per nm² at 3.35 Å", "structure": {"cell_A": [[0.0, 6.558, 0.0], [-7.572, 0.0, 0.0], [0.0, 0.0, 57.6]], "symbols": "F Y O O Y F F Y O O Y F F Y O O Y F F Y O O Y F F Y O O Y F F Y O O Y F F Y O O Y F F Y O O Y F F Y O O Y F F Y O O Y F F Y O O Y F F Y O O Y F Rb Se Se Rb Se Se Rb Se Se Rb Rb Se Se Rb Se Se Rb Se Se Rb Rb Se Se Rb Se Se Rb Se Se Rb Rb Se Se Rb Se Se Rb Se Se Rb", "substrate_atoms": 72, "positions_from_the_learned_potential_A": [[-1.89, 1.1, 6.58], [-3.79, 2.19, 7.64], [-3.78, 0.0, 8.21], [-3.79, 2.19, 9.9], [-5.68, 3.28, 10.46], [-1.89, 1.09, 11.52], [-1.89, 3.28, 12.88], [-1.89, 1.09, 13.92], [-3.79, 2.19, 14.48], [-1.89, 1.09, 16.2], [-3.79, 2.19, 16.75], [-3.79, 0.0, 17.8], [-3.78, 2.19, 19.2], [-5.68, 3.27, 20.22], [-1.9, 1.08, 20.81], [-1.88, 3.26, 22.46], [-1.9, 1.09, 23.05], [-3.76, 2.33, 24.14], [-3.78, 4.38, 6.58], [-5.68, 5.46, 7.64], [-5.68, 3.28, 8.21], [-5.68, 5.47, 9.9], [-0.0, 0.0, 10.46], [-3.79, 4.37, 11.52], [-3.79, 6.56, 12.88], [-3.79, 4.37, 13.92], [-5.68, 5.46, 14.48], [-3.79, 4.37, 16.2], [-5.68, 5.46, 16.75], [-5.68, 3.28, 17.8], [-5.67, 5.46, 19.19], [-7.56, 0.01, 20.22], [-3.78, 4.38, 20.8], [-3.8, 0.01, 22.52], [-3.77, 4.37, 23.02], [-5.77, 5.28, 24.14], [-5.68, 1.1, 6.58], [-7.57, 2.19, 7.64], [-7.57, 0.0, 8.21], [-7.57, 2.19, 9.9], [-1.89, 3.28, 10.46], [-5.68, 1.09, 11.52], [-5.68, 3.28, 12.88], [-5.68, 1.09, 13.92], [-7.57, 2.19, 14.48], [-5.68, 1.09, 16.2], [-7.57, 2.19, 16.75], [-7.57, 0.0, 17.8], [-0.0, 2.19, 19.2], [-1.9, 3.27, 20.21], [-5.67, 1.08, 20.79], [-5.69, 3.25, 22.47], [-5.66, 1.1, 23.09], [-7.56, 2.25, 24.24], [-7.57, 4.38, 6.58], [-1.89, 5.46, 7.64], [-1.89, 3.28, 8.21], [-1.89, 5.47, 9.9], [-3.79, 0.0, 10.46], [-7.57, 4.37, 11.52], [-0.0, 6.56, 12.88], [-7.57, 4.37, 13.92], [-1.89, 5.46, 14.48], [-0.0, 4.37, 16.2], [-1.89, 5.46, 16.75], [-1.89, 3.28, 17.8], [-1.9, 5.47, 19.19], [-3.79, 0.0, 20.22], [-0.0, 4.39, 20.78], [-7.56, 0.04, 22.51], [-0.02, 4.38, 22.98], [-1.85, 5.45, 24.11], [-2.04, 2.74, 50.91], [-1.21, 6.03, 51.02], [-7.34, 4.78, 49.62], [-3.94, 5.78, 48.87], [-4.8, 2.53, 48.77], [-1.06, 4.19, 47.71], [-0.09, 0.94, 47.66], [-3.43, 1.95, 46.9], [-4.81, 0.42, 45.67], [-5.98, 3.73, 45.52], [-2.19, 5.06, 44.53], [-1.03, 1.81, 44.4], [-7.21, 0.3, 43.18], [-3.86, 1.31, 42.44], [-4.83, 4.63, 42.29], [-1.01, 6.21, 41.33], [-0.08, 2.98, 41.16], [-3.44, 4.01, 40.44], [-4.81, 2.48, 39.21], [-5.98, 5.79, 39.07], [-2.19, 0.57, 38.08], [-1.03, 3.87, 37.94], [-7.21, 2.36, 36.72], [-3.86, 3.38, 35.98], [-4.83, 0.14, 35.84], [-1.01, 1.72, 34.87], [-0.08, 5.04, 34.71], [-3.44, 6.08, 33.99], [-4.81, 4.55, 32.76], [-5.98, 1.3, 32.61], [-2.19, 2.63, 31.63], [-1.03, 5.94, 31.49], [-7.19, 4.42, 30.29], [-3.87, 5.39, 29.47], [-4.9, 2.13, 29.48], [-1.02, 3.75, 28.49], [-0.19, 0.47, 28.08], [-3.52, 1.62, 27.61], [-4.79, 0.15, 26.27], [-5.93, 3.46, 26.31]], "relaxed_positions_A": [[-1.89, 1.1, 6.58], [-3.79, 2.19, 7.64], [-3.78, 0.0, 8.21], [-3.79, 2.19, 9.9], [-5.68, 3.28, 10.46], [-1.89, 1.09, 11.52], [-1.89, 3.28, 12.88], [-1.89, 1.09, 13.92], [-3.79, 2.19, 14.48], [-1.89, 1.09, 16.2], [-3.79, 2.19, 16.75], [-3.79, 0.0, 17.8], [-3.78, 2.19, 19.16], [-5.68, 3.26, 20.21], [-1.9, 1.08, 20.78], [-1.88, 3.26, 22.42], [-1.9, 1.1, 23.04], [-3.75, 2.33, 24.07], [-3.78, 4.38, 6.58], [-5.68, 5.46, 7.64], [-5.68, 3.28, 8.21], [-5.68, 5.47, 9.9], [-0.0, 0.0, 10.46], [-3.79, 4.37, 11.52], [-3.79, 6.56, 12.88], [-3.79, 4.37, 13.92], [-5.68, 5.46, 14.48], [-3.79, 4.37, 16.2], [-5.68, 5.46, 16.75], [-5.68, 3.28, 17.8], [-5.68, 5.46, 19.16], [-7.56, 0.02, 20.22], [-3.79, 4.38, 20.78], [-3.8, 0.02, 22.49], [-3.77, 4.37, 23.01], [-5.76, 5.26, 24.07], [-5.68, 1.1, 6.58], [-7.57, 2.19, 7.64], [-7.57, 0.0, 8.21], [-7.57, 2.19, 9.9], [-1.89, 3.28, 10.46], [-5.68, 1.09, 11.52], [-5.68, 3.28, 12.88], [-5.68, 1.09, 13.92], [-7.57, 2.19, 14.48], [-5.68, 1.09, 16.2], [-7.57, 2.19, 16.75], [-7.57, 0.0, 17.8], [-0.0, 2.19, 19.17], [-1.9, 3.27, 20.2], [-5.67, 1.08, 20.77], [-5.69, 3.24, 22.44], [-5.66, 1.1, 23.09], [-7.57, 2.26, 24.19], [-7.57, 4.38, 6.58], [-1.89, 5.46, 7.64], [-1.89, 3.28, 8.21], [-1.89, 5.47, 9.9], [-3.79, 0.0, 10.46], [-7.57, 4.37, 11.52], [0.0, 6.56, 12.88], [-7.57, 4.37, 13.92], [-1.89, 5.46, 14.48], [0.0, 4.37, 16.2], [-1.89, 5.46, 16.75], [-1.89, 3.28, 17.8], [-1.9, 5.46, 19.16], [-3.79, 0.0, 20.21], [0.0, 4.39, 20.75], [-7.56, 0.04, 22.49], [-0.02, 4.37, 22.97], [-1.86, 5.44, 24.04], [-2.05, 2.71, 50.85], [-1.22, 6.01, 50.96], [-7.34, 4.76, 49.56], [-3.95, 5.76, 48.82], [-4.81, 2.5, 48.72], [-1.07, 4.17, 47.65], [-0.1, 0.91, 47.61], [-3.44, 1.93, 46.84], [-4.81, 0.39, 45.61], [-5.98, 3.7, 45.46], [-2.2, 5.04, 44.48], [-1.04, 1.79, 44.34], [-7.22, 0.28, 43.12], [-3.87, 1.29, 42.38], [-4.84, 4.61, 42.23], [-1.02, 6.19, 41.27], [-0.08, 2.96, 41.11], [-3.45, 3.99, 40.39], [-4.81, 2.46, 39.16], [-5.98, 5.77, 39.01], [-2.2, 0.54, 38.02], [-1.04, 3.85, 37.89], [-7.22, 2.34, 36.66], [-3.87, 3.36, 35.93], [-4.84, 0.12, 35.78], [-1.02, 1.69, 34.82], [-0.08, 5.02, 34.65], [-3.45, 6.06, 33.93], [-4.81, 4.52, 32.7], [-5.98, 1.28, 32.56], [-2.2, 2.61, 31.57], [-1.04, 5.92, 31.43], [-7.22, 4.41, 30.2], [-3.88, 5.4, 29.46], [-4.89, 2.14, 29.41], [-1.07, 3.78, 28.38], [-0.17, 0.51, 28.16], [-3.5, 1.61, 27.56], [-4.81, 0.18, 26.2], [-5.92, 3.49, 26.34]], "largest_force_eV_per_A": 0.034}, "run_times": ["structure search with the learned potential PET-MAD and D3 (112 atoms): 159 s on 16 vCPUs (AMD EPYC).", "r²SCAN+rVV10 potentials and edges of a bulk crystal in our DFT code, 2 runs (6 to 10 atoms): 10 to 11 s each on 16 vCPUs (AMD EPYC).", "HSE06 band edges of a bulk crystal in our DFT code, 2 runs (6 to 10 atoms): 9 to 28 s each on 16 vCPUs (AMD EPYC).", "r²SCAN+rVV10 relaxation of a slab in our DFT code, 3 runs (40 to 112 atoms): 38 to 765 s each on 16 vCPUs (AMD EPYC, Intel Xeon).", "r²SCAN+rVV10 single point of a slab in our DFT code, 3 runs (40 to 112 atoms): 17 to 255 s each on 16 vCPUs (AMD EPYC, Intel Xeon)."]}